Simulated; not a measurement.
{"material": "F-43m ZnS(110) on C2/c SnNb₂O₆(100)", "family": "junctions of semiconductors and insulators", "design": {"substrate": "SnNb2O6", "film": "ZnS", "fit": 1}, "method": "One abrupt interface between two stoichiometric slabs in vacuum, at 0 K, with the film strained to the substrate. Indices are on the axes of each space group's standard setting. Each crystal was relaxed beforehand in r²SCAN+rVV10 in VASP. The learned potential PET-MAD ranked its faces and endings, and with D3 chose the arrangement, and but for magnetic metals and some other magnets set the film's thinning and inner displacements and each slab's far face, which DFT holds as they are. r²SCAN+rVV10 in our DFT code (PAW, 480 eV, dipole correction) relaxed up to 6 Å on each side of the interface, and the same atoms of each slab alone, for up to three pairs of endings. The values are those of the pair with the highest work of separation less the cost of its two cuts, which is the potential's less what the bare slabs gain in DFT. Band edges are those of the unstrained bulk crystals in HSE06, plus any spin–orbit shift from r²SCAN in VASP, lined up by the atoms' potentials in each slab's middle, and followed to the interface along any field there.", "check_against_measurements": {"summary": "The valence offsets were compared with published measurements on 103 pairs, whatever face was measured, and the conduction offsets on 40, many of them derived from measured gaps. They were 0.91 and 0.93 eV off (root mean square). Half of the valence offsets were within 0.38 eV, but 19 missed by over 1 eV, and the worst by 3.9 eV. Sorted afterwards, those with a face that is said to be made neutral by a partly filled plane, or with a warning of a field, did no better than predicting no change, and those with a gap of over 6 eV were about 1.2 eV off. The work and the dipole are unchecked. About a fifth of the library was added after this comparison: most of its magnets, ordered alloys and semimetals, every crystal of over 24 atoms, and those with Pr, Nd or a noble gas.", "properties": {"valence offset": {"bar": "missed, with a mean error in a change of 0.92 eV, against a bar of 0.35 and 1.76 for predicting no change", "least_change_taken_as_resolved": "0.95 eV"}, "conduction offset": {"bar": "missed, with a mean error in a change of 0.70 eV, against a bar of 0.35 and 1.42 for predicting no change", "least_change_taken_as_resolved": "0.95 eV"}}}, "known_limit": "Our DFT code often warns that a k-mesh, which is shifted off Γ, lacks the crystal's symmetry. For 107 bulk crystals with that warning, the HSE06 gaps were within 0.1 eV of VASP's. Its effect on the slabs is untested.", "warnings": ["Nothing tests how far the two crystals would react in time, or whether this interface could be grown. Other faces, endings or oxygen contents can give very different values."], "caution": "Some of these results are doubtful; see the notes after them.", "substrate": {"formula": "SnNb2O6", "space_group": "C2/c", "lattice_lengths_A": [17.081, 4.876, 5.55], "face": "(100)", "cells_in_the_ending": 1, "outer_planes_before_relaxing": "Sn, O₂ at 1.2 Å, O₂ at 2.4 Å, Nb₂ at 2.9 Å (the cut goes through a plane of Sn₂, and leaves it partly filled, with Sn)", "on_the_relaxed_bare_face": "each element's outermost atom lies at a depth of 0.0 Å for Sn, 0.8 Å for O and 2.4 Å for Nb", "hse06_gap_eV": 2.48, "r2scan_rvv10_gap_without_spin_orbit_coupling_eV": 1.91, "spin_orbit_coupling_included": true, "bare_ionisation_energy_eV": 5.57, "bare_electron_affinity_eV": 3.09}, "film": {"formula": "ZnS", "space_group": "F-43m", "lattice_lengths_A": [5.37, 5.37, 5.37], "face": "(110)", "cells_in_the_ending": 1, "outer_planes_before_relaxing": "ZnS, ZnS at 1.9 Å", "on_the_relaxed_bare_face": "each element's outermost atom lies at a depth of 0.0 Å for S and 0.6 Å for Zn", "note": "The lattice lengths are the unstrained crystal's, and the bare levels the strained film's.", "hse06_gap_eV": 3.4, "r2scan_rvv10_gap_without_spin_orbit_coupling_eV": 2.7, "spin_orbit_coupling_included": true, "bare_ionisation_energy_eV": 6.8, "bare_electron_affinity_eV": 3.4}, "fit": "4 cells of ZnS(110) on 3 of SnNb₂O₆(100), with [001] along [001], in 81.2 Å² and 242 atoms; the film is strained by +3.4% and −3.7% in the plane and −0.5% along its normal", "values": {"valence_offset_eV": 0.24, "conduction_offset_eV": 1.16, "work_of_separation_J_per_m2": 0.38, "shortest_distance_across_A": 1.98, "interface_dipole_eV": 1.47, "alignment": "staggered (type II), with the lower conduction edge in SnNb₂O₆ and the higher valence edge in ZnS"}, "standard_errors": {}, "definitions": {"valence_offset_eV": "The film's valence edge less the substrate's.", "conduction_offset_eV": "The film's conduction edge less the substrate's.", "work_of_separation_J_per_m2": "The energy to part the interface into two relaxed slabs, with the film still strained.", "shortest_distance_across_A": "The shortest distance between an atom of the substrate and one of the film.", "interface_dipole_eV": "How far joining raises the film's levels against the substrate's, from where a common vacuum level puts them."}, "search": ["the learned potential PET-MAD, with D3's dispersion, relaxed 32 placings, and has a work of separation of 0.41 J/m² for this one", "SnNb₂O₆ ends, before relaxing and in one cell of its face, in Sn, O₂ at 1.2 Å, O₂ at 2.4 Å, Nb₂ at 2.9 Å (the cut goes through a plane of Sn₂, and leaves it partly filled, with Sn)", "ZnS ends, before relaxing and in one cell of its face, in ZnS, ZnS at 1.9 Å"], "other_endings": [], "bonding": "shortest distance across 1.98 Å (Zn–O, the film's atom first); contacts within 1.17 times their covalent radii and 0.7 Å of both atoms' shortest: Zn–O 2.5 per nm² at 1.98–2.04 Å, S–Sn 1.2 per nm² at 2.81 Å, Zn–Sn 1.2 per nm² at 2.84 Å", "structure": {"cell_A": [[0.0, 5.55, 0.0], [-14.629, 0.0, 0.0], [0.0, 0.0, 57.6]], "symbols": "Sn O O O O Nb Nb O O O O Nb Nb O O O O Sn Sn O O O O Nb Nb O O O O Nb Nb O O O O Sn Sn O O O O Nb Nb O O O O Nb Nb O O O O Sn Sn O O O O Nb Nb O O O O Nb Nb O O O O Sn Sn O O O O Nb Nb O O O O Nb Nb O O O O Sn Sn O O O O Nb Nb O O O O Nb Nb O O O O Sn Sn O O O O Nb Nb O O O O Nb Nb O O O O Sn Sn O O O O Nb Nb O O O O Nb Nb O O O O Sn Sn O O O O Nb Nb O O O O Nb Nb O O O O Sn Zn S Zn S Zn S Zn S Zn S Zn S Zn S Zn S Zn S Zn S Zn S Zn S Zn S Zn S Zn S Zn S Zn S Zn S Zn S Zn S Zn S Zn S Zn S Zn S Zn S Zn S Zn S Zn S Zn S Zn S Zn S Zn S Zn S Zn S Zn S Zn S Zn S Zn S Zn S Zn S", "substrate_atoms": 162, "positions_from_the_learned_potential_A": [[-8.75, 0.71, 6.94], [-7.78, 4.57, 7.72], [-7.14, 1.7, 7.84], [-9.64, 2.81, 8.89], [-4.96, 0.15, 8.79], [-8.49, 4.15, 9.35], [-6.22, 1.46, 9.39], [-7.57, 0.39, 10.28], [-7.04, 3.18, 10.25], [-9.5, 4.39, 11.25], [-5.16, 1.6, 11.31], [-8.58, 0.62, 12.16], [-6.05, 3.4, 12.16], [-7.52, 2.05, 12.61], [-7.11, 4.83, 12.61], [-9.37, 0.19, 13.81], [-5.26, 2.97, 13.81], [-6.02, 1.09, 15.05], [-8.61, 3.86, 15.05], [-5.26, 4.76, 16.28], [-9.37, 1.98, 16.28], [-7.11, 2.9, 17.48], [-7.52, 0.12, 17.48], [-6.05, 4.33, 17.94], [-8.58, 1.55, 17.94], [-5.18, 0.59, 18.79], [-9.45, 3.37, 18.79], [-7.01, 4.51, 19.84], [-7.62, 1.73, 19.84], [-6.14, 0.77, 20.69], [-8.48, 3.55, 20.69], [-5.08, 2.2, 21.15], [-9.55, 4.98, 21.15], [-6.93, 0.34, 22.35], [-7.7, 3.12, 22.35], [-8.46, 1.24, 23.59], [-6.17, 4.01, 23.59], [-7.7, 4.91, 24.82], [-6.93, 2.13, 24.82], [-9.55, 3.05, 26.02], [-5.08, 0.27, 26.02], [-8.47, 4.46, 26.48], [-6.12, 1.71, 26.46], [-7.58, 0.7, 27.39], [-7.04, 3.5, 27.33], [-9.5, 4.65, 28.39], [-5.18, 1.93, 28.38], [-8.53, 0.96, 29.2], [-5.96, 3.67, 29.26], [-7.47, 2.32, 29.75], [-7.2, 5.01, 29.84], [-9.37, 0.45, 30.85], [-5.1, 3.41, 30.84], [-8.16, 4.53, 31.79], [-3.87, 0.71, 6.94], [-2.9, 4.57, 7.72], [-2.26, 1.7, 7.84], [-4.77, 2.81, 8.89], [-0.08, 0.15, 8.79], [-3.61, 4.15, 9.35], [-1.34, 1.46, 9.39], [-2.69, 0.39, 10.28], [-2.16, 3.18, 10.25], [-4.62, 4.39, 11.25], [-0.28, 1.6, 11.31], [-3.71, 0.62, 12.16], [-1.17, 3.4, 12.16], [-2.64, 2.05, 12.61], [-2.24, 4.83, 12.61], [-4.49, 0.19, 13.81], [-0.39, 2.97, 13.81], [-1.14, 1.09, 15.05], [-3.74, 3.86, 15.05], [-0.39, 4.76, 16.28], [-4.49, 1.98, 16.28], [-2.24, 2.9, 17.48], [-2.64, 0.12, 17.48], [-1.17, 4.33, 17.94], [-3.71, 1.55, 17.94], [-0.31, 0.59, 18.79], [-4.57, 3.37, 18.79], [-2.13, 4.51, 19.84], [-2.75, 1.73, 19.84], [-1.27, 0.77, 20.69], [-3.61, 3.55, 20.69], [-0.2, 2.2, 21.15], [-4.67, 4.98, 21.15], [-2.05, 0.34, 22.35], [-2.83, 3.12, 22.35], [-3.58, 1.24, 23.59], [-1.3, 4.01, 23.59], [-2.83, 4.91, 24.82], [-2.05, 2.13, 24.82], [-4.67, 3.05, 26.02], [-0.2, 0.27, 26.02], [-3.58, 4.47, 26.49], [-1.26, 1.7, 26.46], [-2.7, 0.7, 27.37], [-2.15, 3.49, 27.31], [-4.61, 4.68, 28.34], [-0.29, 1.93, 28.38], [-3.68, 0.99, 29.22], [-1.09, 3.68, 29.26], [-2.59, 2.36, 29.76], [-2.33, 5.02, 29.83], [-4.46, 0.48, 30.78], [-0.21, 3.4, 30.79], [-3.45, 4.46, 31.68], [-13.63, 0.71, 6.94], [-12.65, 4.57, 7.72], [-12.02, 1.7, 7.84], [-14.52, 2.81, 8.89], [-9.83, 0.15, 8.79], [-13.36, 4.15, 9.35], [-11.09, 1.46, 9.39], [-12.44, 0.39, 10.28], [-11.92, 3.18, 10.25], [-14.38, 4.39, 11.25], [-10.03, 1.6, 11.31], [-13.46, 0.62, 12.16], [-10.92, 3.4, 12.16], [-12.39, 2.05, 12.61], [-11.99, 4.83, 12.61], [-14.24, 0.19, 13.81], [-10.14, 2.97, 13.81], [-10.89, 1.09, 15.05], [-13.49, 3.86, 15.05], [-10.14, 4.76, 16.28], [-14.24, 1.98, 16.28], [-11.99, 2.9, 17.48], [-12.39, 0.12, 17.48], [-10.92, 4.33, 17.94], [-13.46, 1.55, 17.94], [-10.06, 0.59, 18.79], [-14.32, 3.37, 18.79], [-11.88, 4.51, 19.84], [-12.5, 1.73, 19.84], [-11.02, 0.77, 20.69], [-13.36, 3.55, 20.69], [-9.96, 2.2, 21.15], [-14.43, 4.98, 21.15], [-11.8, 0.34, 22.35], [-12.58, 3.12, 22.35], [-13.33, 1.24, 23.59], [-11.05, 4.01, 23.59], [-12.58, 4.91, 24.82], [-11.8, 2.13, 24.82], [-14.43, 3.05, 26.02], [-9.96, 0.27, 26.02], [-13.33, 4.46, 26.5], [-11.01, 1.71, 26.47], [-12.43, 0.69, 27.39], [-11.9, 3.49, 27.38], [-14.33, 4.71, 28.35], [-10.01, 1.91, 28.4], [-13.46, 0.97, 29.22], [-10.84, 3.65, 29.33], [-12.27, 2.27, 29.76], [-12.07, 4.96, 29.91], [-14.19, 0.5, 30.83], [-9.99, 3.29, 30.98], [-13.22, 4.5, 31.76], [-8.16, 5.16, 50.06], [-9.99, 4.04, 50.66], [-6.33, 2.78, 48.73], [-8.16, 1.35, 48.62], [-8.16, 5.53, 46.73], [-6.33, 4.11, 46.78], [-9.99, 2.77, 44.87], [-8.16, 1.35, 44.87], [-8.16, 5.54, 42.98], [-9.99, 4.12, 42.98], [-6.33, 2.77, 41.09], [-8.16, 1.35, 41.09], [-8.16, 5.54, 39.2], [-6.33, 4.12, 39.2], [-6.36, 2.76, 37.33], [-8.18, 1.35, 37.32], [-8.32, 5.5, 35.45], [-6.37, 4.15, 35.46], [-6.37, 2.46, 33.96], [-8.19, 1.25, 33.51], [-11.82, 5.16, 50.06], [-13.65, 4.04, 50.66], [-9.99, 2.78, 48.73], [-11.82, 1.35, 48.62], [-11.82, 5.53, 46.73], [-9.99, 4.11, 46.78], [-13.64, 2.77, 44.87], [-11.82, 1.35, 44.87], [-11.82, 5.54, 42.98], [-13.64, 4.12, 42.98], [-9.99, 2.77, 41.09], [-11.82, 1.35, 41.09], [-11.82, 5.54, 39.2], [-9.99, 4.12, 39.2], [-10.0, 2.82, 37.21], [-11.79, 1.32, 37.28], [-11.68, 5.49, 35.36], [-9.99, 4.0, 35.24], [-10.08, 1.76, 32.23], [-11.93, 1.09, 33.32], [-0.85, 5.16, 50.06], [-2.68, 4.04, 50.66], [-13.64, 2.78, 48.73], [-0.84, 1.35, 48.62], [-0.84, 5.53, 46.73], [-13.64, 4.11, 46.78], [-2.67, 2.77, 44.87], [-0.84, 1.35, 44.87], [-0.84, 5.54, 42.98], [-2.67, 4.12, 42.98], [-13.64, 2.77, 41.09], [-0.84, 1.35, 41.09], [-0.84, 5.54, 39.2], [-13.64, 4.12, 39.2], [-13.61, 2.74, 37.33], [-0.83, 1.34, 37.33], [-0.81, 0.02, 35.39], [-13.62, 4.13, 35.46], [-13.61, 2.54, 33.81], [-0.86, 1.3, 33.49], [-4.5, 5.16, 50.06], [-6.33, 4.04, 50.66], [-2.67, 2.78, 48.73], [-4.5, 1.35, 48.62], [-4.5, 5.53, 46.73], [-2.67, 4.11, 46.78], [-6.33, 2.77, 44.87], [-4.5, 1.35, 44.87], [-4.5, 5.54, 42.98], [-6.33, 4.12, 42.98], [-2.67, 2.77, 41.09], [-4.5, 1.35, 41.09], [-4.5, 5.54, 39.2], [-2.67, 4.12, 39.2], [-2.65, 2.74, 37.36], [-4.51, 1.37, 37.36], [-4.52, 5.54, 35.49], [-2.66, 4.16, 35.53], [-2.67, 2.52, 33.97], [-4.5, 1.28, 33.6]], "relaxed_positions_A": [[-8.75, 0.71, 6.94], [-7.78, 4.57, 7.72], [-7.14, 1.7, 7.84], [-9.64, 2.81, 8.89], [-4.96, 0.15, 8.79], [-8.49, 4.15, 9.35], [-6.22, 1.46, 9.39], [-7.57, 0.39, 10.28], [-7.04, 3.18, 10.25], [-9.5, 4.39, 11.25], [-5.16, 1.6, 11.31], [-8.58, 0.62, 12.16], [-6.05, 3.4, 12.16], [-7.52, 2.05, 12.61], [-7.11, 4.83, 12.61], [-9.37, 0.19, 13.81], [-5.26, 2.97, 13.81], [-6.02, 1.09, 15.05], [-8.61, 3.86, 15.05], [-5.26, 4.76, 16.28], [-9.37, 1.98, 16.28], [-7.11, 2.9, 17.48], [-7.52, 0.12, 17.48], [-6.05, 4.33, 17.94], [-8.58, 1.55, 17.94], [-5.18, 0.59, 18.79], [-9.45, 3.37, 18.79], [-7.01, 4.51, 19.84], [-7.62, 1.73, 19.84], [-6.14, 0.77, 20.69], [-8.48, 3.55, 20.69], [-5.08, 2.2, 21.15], [-9.55, 4.98, 21.15], [-6.93, 0.34, 22.35], [-7.7, 3.12, 22.35], [-8.46, 1.24, 23.59], [-6.17, 4.01, 23.59], [-7.7, 4.91, 24.82], [-6.93, 2.13, 24.82], [-9.55, 3.05, 26.02], [-5.08, 0.27, 26.02], [-8.47, 4.46, 26.49], [-6.12, 1.71, 26.46], [-7.58, 0.7, 27.38], [-7.04, 3.5, 27.33], [-9.49, 4.64, 28.38], [-5.17, 1.92, 28.37], [-8.54, 0.94, 29.2], [-5.96, 3.66, 29.26], [-7.47, 2.3, 29.74], [-7.2, 5.0, 29.84], [-9.38, 0.44, 30.84], [-5.12, 3.39, 30.85], [-8.16, 4.53, 31.81], [-3.87, 0.71, 6.94], [-2.9, 4.57, 7.72], [-2.26, 1.7, 7.84], [-4.77, 2.81, 8.89], [-0.08, 0.15, 8.79], [-3.61, 4.15, 9.35], [-1.34, 1.46, 9.39], [-2.69, 0.39, 10.28], [-2.16, 3.18, 10.25], [-4.62, 4.39, 11.25], [-0.28, 1.6, 11.31], [-3.71, 0.62, 12.16], [-1.17, 3.4, 12.16], [-2.64, 2.05, 12.61], [-2.24, 4.83, 12.61], [-4.49, 0.19, 13.81], [-0.39, 2.97, 13.81], [-1.14, 1.09, 15.05], [-3.74, 3.86, 15.05], [-0.39, 4.76, 16.28], [-4.49, 1.98, 16.28], [-2.24, 2.9, 17.48], [-2.64, 0.12, 17.48], [-1.17, 4.33, 17.94], [-3.71, 1.55, 17.94], [-0.31, 0.59, 18.79], [-4.57, 3.37, 18.79], [-2.13, 4.51, 19.84], [-2.75, 1.73, 19.84], [-1.27, 0.77, 20.69], [-3.61, 3.55, 20.69], [-0.2, 2.2, 21.15], [-4.67, 4.98, 21.15], [-2.05, 0.34, 22.35], [-2.83, 3.12, 22.35], [-3.58, 1.24, 23.59], [-1.3, 4.01, 23.59], [-2.83, 4.91, 24.82], [-2.05, 2.13, 24.82], [-4.67, 3.05, 26.02], [-0.2, 0.27, 26.02], [-3.58, 4.47, 26.49], [-1.25, 1.7, 26.46], [-2.7, 0.7, 27.37], [-2.15, 3.49, 27.31], [-4.61, 4.67, 28.34], [-0.29, 1.93, 28.37], [-3.68, 0.97, 29.22], [-1.1, 3.67, 29.27], [-2.59, 2.35, 29.75], [-2.33, 5.02, 29.84], [-4.49, 0.47, 30.77], [-0.21, 3.38, 30.79], [-3.49, 4.47, 31.7], [-13.63, 0.71, 6.94], [-12.65, 4.57, 7.72], [-12.02, 1.7, 7.84], [-14.52, 2.81, 8.89], [-9.83, 0.15, 8.79], [-13.36, 4.15, 9.35], [-11.09, 1.46, 9.39], [-12.44, 0.39, 10.28], [-11.92, 3.18, 10.25], [-14.38, 4.39, 11.25], [-10.03, 1.6, 11.31], [-13.46, 0.62, 12.16], [-10.92, 3.4, 12.16], [-12.39, 2.05, 12.61], [-11.99, 4.83, 12.61], [-14.24, 0.19, 13.81], [-10.14, 2.97, 13.81], [-10.89, 1.09, 15.05], [-13.49, 3.86, 15.05], [-10.14, 4.76, 16.28], [-14.24, 1.98, 16.28], [-11.99, 2.9, 17.48], [-12.39, 0.12, 17.48], [-10.92, 4.33, 17.94], [-13.46, 1.55, 17.94], [-10.06, 0.59, 18.79], [-14.32, 3.37, 18.79], [-11.88, 4.51, 19.84], [-12.5, 1.73, 19.84], [-11.02, 0.77, 20.69], [-13.36, 3.55, 20.69], [-9.96, 2.2, 21.15], [-14.43, 4.98, 21.15], [-11.8, 0.34, 22.35], [-12.58, 3.12, 22.35], [-13.33, 1.24, 23.59], [-11.05, 4.01, 23.59], [-12.58, 4.91, 24.82], [-11.8, 2.13, 24.82], [-14.43, 3.05, 26.02], [-9.96, 0.27, 26.02], [-13.33, 4.46, 26.5], [-11.01, 1.71, 26.48], [-12.43, 0.69, 27.38], [-11.9, 3.49, 27.37], [-14.34, 4.7, 28.34], [-10.02, 1.9, 28.4], [-13.47, 0.96, 29.22], [-10.85, 3.64, 29.33], [-12.28, 2.27, 29.74], [-12.07, 4.96, 29.91], [-14.21, 0.49, 30.82], [-10.01, 3.28, 30.97], [-13.23, 4.51, 31.78], [-8.16, 5.14, 50.06], [-9.99, 4.01, 50.65], [-6.33, 2.75, 48.73], [-8.16, 1.33, 48.61], [-8.16, 5.51, 46.72], [-6.33, 4.08, 46.77], [-9.98, 2.74, 44.86], [-8.16, 1.32, 44.86], [-8.16, 5.52, 42.97], [-9.98, 4.1, 42.97], [-6.33, 2.74, 41.09], [-8.16, 1.32, 41.09], [-8.16, 5.52, 39.2], [-6.33, 4.1, 39.2], [-6.36, 2.74, 37.33], [-8.18, 1.32, 37.31], [-8.33, 5.48, 35.46], [-6.37, 4.13, 35.44], [-6.36, 2.44, 33.93], [-8.19, 1.22, 33.5], [-11.82, 5.14, 50.06], [-13.64, 4.01, 50.65], [-9.98, 2.75, 48.73], [-11.81, 1.33, 48.61], [-11.81, 5.51, 46.72], [-9.98, 4.08, 46.77], [-13.64, 2.74, 44.86], [-11.81, 1.32, 44.86], [-11.81, 5.52, 42.97], [-13.64, 4.1, 42.97], [-9.98, 2.74, 41.09], [-11.81, 1.32, 41.09], [-11.81, 5.52, 39.2], [-9.98, 4.1, 39.2], [-10.0, 2.8, 37.22], [-11.79, 1.3, 37.26], [-11.69, 5.47, 35.36], [-9.99, 3.97, 35.23], [-10.07, 1.76, 32.24], [-11.93, 1.06, 33.3], [-0.84, 5.14, 50.06], [-2.67, 4.01, 50.65], [-13.64, 2.75, 48.73], [-0.84, 1.33, 48.61], [-0.84, 5.51, 46.72], [-13.64, 4.08, 46.77], [-2.67, 2.74, 44.86], [-0.84, 1.32, 44.86], [-0.84, 5.52, 42.97], [-2.67, 4.1, 42.97], [-13.64, 2.74, 41.09], [-0.84, 1.32, 41.09], [-0.84, 5.52, 39.2], [-13.64, 4.1, 39.2], [-13.61, 2.72, 37.33], [-0.82, 1.31, 37.32], [-0.8, -0.0, 35.39], [-13.62, 4.1, 35.45], [-13.62, 2.53, 33.77], [-0.85, 1.26, 33.47], [-4.5, 5.14, 50.06], [-6.33, 4.01, 50.65], [-2.67, 2.75, 48.73], [-4.5, 1.33, 48.61], [-4.5, 5.51, 46.72], [-2.67, 4.08, 46.77], [-6.33, 2.74, 44.86], [-4.5, 1.32, 44.86], [-4.5, 5.52, 42.97], [-6.33, 4.1, 42.97], [-2.67, 2.74, 41.09], [-4.5, 1.32, 41.09], [-4.5, 5.52, 39.2], [-2.67, 4.1, 39.2], [-2.65, 2.72, 37.36], [-4.51, 1.34, 37.35], [-4.51, 5.51, 35.49], [-2.65, 4.13, 35.52], [-2.65, 2.49, 33.96], [-4.49, 1.24, 33.59]], "largest_force_eV_per_A": 0.047}, "notes_on_the_results": {"warnings": ["SnNb₂O₆'s bare levels, and so the dipole, are those of its partly filled plane, and may be far from a real surface's. So may the line-up, where the crystals hardly bond.", "The joined cell has rearranged, moving an atom of Zn in ZnS by 1.6 Å, and another search could end elsewhere."]}, "run_times": ["structure search with the learned potential PET-MAD and D3 (242 atoms): 609 s on 16 vCPUs (AMD EPYC).", "r²SCAN+rVV10 potentials and edges of a bulk crystal in our DFT code, 2 runs (2 to 18 atoms): 4 to 25 s each on 16 vCPUs (AMD EPYC, Intel Xeon).", "HSE06 band edges of a bulk crystal in our DFT code (18 atoms): 12 s on 60 vCPUs (AMD EPYC).", "HSE06 band edges of a bulk crystal in our DFT code (2 atoms): 9 s on 16 vCPUs (Intel Xeon).", "r²SCAN+rVV10 relaxation of a slab in our DFT code, 3 runs (80 to 242 atoms): 131 to 1,423 s each on 16 vCPUs (AMD EPYC, Intel Xeon).", "r²SCAN+rVV10 single point of a slab in our DFT code, 3 runs (80 to 242 atoms): 37 to 335 s each on 16 vCPUs (AMD EPYC)."]}